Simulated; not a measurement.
{"material": "Fm-3m LaBi(100) on Pnma NaMgF₃(101)", "family": "metals on semiconductors and insulators", "design": {"substrate": "NaMgF3", "film": "LaBi", "fit": 1}, "method": "One abrupt interface between two stoichiometric slabs in vacuum, at 0 K, with the film strained to the substrate. Indices are on the axes of each space group's standard setting. Each crystal was relaxed beforehand in r²SCAN+rVV10 in VASP. The learned potential PET-MAD ranked its faces and endings, and with D3 chose the arrangement, and but for magnetic metals and some other magnets set the film's thinning and inner displacements and each slab's far face, which DFT holds as they are. r²SCAN+rVV10 in our DFT code (PAW, 480 eV, dipole correction) relaxed up to 6 Å on each side of the interface, and the same atoms of each slab alone, for up to three pairs of endings. The values are those of the pair with the highest work of separation less the cost of its two cuts, which is the potential's less what the bare slabs gain in DFT. Band edges are those of the unstrained bulk crystals in HSE06, plus any spin–orbit shift from r²SCAN in VASP, lined up by the atoms' potentials in each slab's middle, and followed to the interface along any field there.", "check_against_measurements": {"summary": "The barriers were compared with published measurements on 249 pairs, whatever face was measured and with a pair's two barriers related by its measured gap, and were 0.45 eV off for electrons and 0.53 for holes (root mean square), with the largest misses on wide gaps. Their differences between two substrates under one metal beat predicting none, though for electrons only narrowly without the gaps of over 5 eV, but those between two metals on one substrate didn't: they were 0.44 eV off against 0.38, though 70% of those measured at 0.2 eV or more had the right sign. The works were compared with those of 62 pairs, mostly from liquid drops on ceramics or glass and then raised by 28% (the median by which the solid metals' calculated surface energies exceed their liquids' measured surface tensions), and were 0.76 J/m² too high on average, most of all on nitrides, SiC and diamond, and their differences were worse than predicting none (1.04 against 0.54 J/m²). The dipole is unchecked. Where two metals' barriers were calculated to differ by 0.65 eV or more, the measured difference was typically a third of that, so a ranking of metals is the calculation's, and may not hold in real contacts. The 25 electron barriers that were calculated at 0.6 eV or less, with 1.5 eV or more for holes, were 0.5 eV too low on average. About a fifth of the library was added after this comparison: most of its magnets, ordered alloys and semimetals, every crystal of over 24 atoms, and those with Pr, Nd or a noble gas. Eleven electron barriers with those metals, seven of them Cr's, were then 0.77 eV off, or 0.43 without Cr on BN, which was 2.2 eV too low. Three more were stopped unfinished.", "properties": {"electron barrier": {"bar": "missed, with an error in a change of substrate of 0.63 eV, against a bar of 0.40 and 1.31 for predicting no change", "least_change_taken_as_resolved": "0.65 eV"}, "hole barrier": {"bar": "missed, with an error in a change of substrate of 0.80 eV, against a bar of 0.40 and 1.71 for predicting no change", "least_change_taken_as_resolved": "0.8 eV"}}, "failed": {"a barrier's change between two metals on one substrate": "an error of 0.44 eV, against a bar of 0.40 and 0.38 for predicting no change", "work of separation": "an error in a change of 1.04 J/m², against a bar of 0.45 and 0.54 for predicting no change"}}, "known_limit": "Against measurements of liquid metals on crystals with a gap, this method's works of separation did worse than predicting no change. They are those of ideal, clean faces, and can be many times the measured ones, above all on diamond, SiC and nitrides.", "warnings": ["Nothing tests how far the two crystals would react in time, or whether this interface could be grown. Other faces, endings or oxygen contents can give very different values."], "caution": "Some of these results are doubtful; see the notes after them.", "substrate": {"formula": "NaMgF3", "space_group": "Pnma", "lattice_lengths_A": [5.442, 7.553, 5.269], "face": "(101)", "cells_in_the_ending": 1, "outer_planes_before_relaxing": "F₄, Mg₄F at 0.5 Å, F₃ at 0.9 Å, Na₂F₄ at 2.3 Å", "on_the_relaxed_bare_face": "each element's outermost atom lies at a depth of 0.0 Å for F, 0.6 Å for Mg and 2.1 Å for Na", "hse06_gap_eV": 9.61, "r2scan_rvv10_gap_without_spin_orbit_coupling_eV": 8.16, "spin_orbit_coupling_included": false, "bare_ionisation_energy_eV": 9.76, "bare_electron_affinity_eV": 0.15}, "film": {"formula": "LaBi", "space_group": "Fm-3m", "lattice_lengths_A": [6.63, 6.63, 6.63], "face": "(100)", "cells_in_the_ending": 1, "outer_planes_before_relaxing": "LaBi, LaBi at 3.3 Å", "on_the_relaxed_bare_face": "each element's outermost atom lies at a depth of 0.0 Å for Bi and 0.2 Å for La", "note": "The lattice lengths are the unstrained crystal's, and the bare levels the strained film's.", "bare_work_function_eV": 3.86}, "fit": "5 cells of LaBi(100) on 2 of NaMgF₃(101), with [031] along [1-1-1], in 114.4 Å² and 240 atoms; the film is strained by +2.2% and +1.9% in the plane and −0.3% along its normal", "values": {"electron_barrier_eV": 2.75, "hole_barrier_eV": 6.86, "work_of_separation_J_per_m2": 0.5, "shortest_distance_across_A": 2.62, "interface_dipole_eV": 0.95}, "standard_errors": {"electron_barrier_eV": 0.19, "hole_barrier_eV": 0.19, "interface_dipole_eV": 0.19}, "definitions": {"electron_barrier_eV": "The substrate's conduction edge less the Fermi level.", "hole_barrier_eV": "The Fermi level less the substrate's valence edge.", "work_of_separation_J_per_m2": "The energy to part the interface into two relaxed slabs, with the film still strained.", "shortest_distance_across_A": "The shortest distance between an atom of the substrate and one of the film.", "interface_dipole_eV": "How far joining raises the film's levels against the substrate's, from where a common vacuum level puts them.", "standard_errors": "Rough allowances for tied endings, a field in a slab, charge in r²SCAN's bands or a semimetal's gap on the k-mesh. They aren't statistical, and leave out the method's own error."}, "search": ["the learned potential PET-MAD, with D3's dispersion, relaxed 32 placings of 2 pairs of endings, and has a work of separation of 0.62 J/m² for this one", "NaMgF₃ ends, before relaxing and in one cell of its face, in F₄, Mg₄F at 0.5 Å, F₃ at 0.9 Å, Na₂F₄ at 2.3 Å", "LaBi ends, before relaxing and in one cell of its face, in LaBi, LaBi at 3.3 Å"], "other_endings": ["in the same DFT with NaMgF₃ ending in Na₂F₄, Na₂ at 0.5 Å, F₄ at 1.8 Å, Mg₄F at 2.2 Å, which ranks 0.06 J/m² behind: electron barrier 2.72 eV, hole barrier 6.89 eV, dipole +1.85 eV and work of separation 0.44 J/m², with a bare ionisation energy of 8.89 eV for NaMgF₃ and La–F nearest across (its joined cell's furthest atom, of F, moved 1.91 Å; less sure, for a rearranged joined cell and the start of a reaction or of mixing)"], "bonding": "shortest distance across 2.62 Å (La–F, the film's atom first); contacts within 1.17 times their covalent radii and 0.7 Å of both atoms' shortest: La–F 7.0 per nm² at 2.62–3.01 Å, Bi–Mg 4.4 per nm² at 3.02–3.37 Å", "structure": {"cell_A": [[7.553, 7.575, 0.0], [-7.553, 7.575, 0.0], [0.0, 0.0, 43.2]], "symbols": "Na Na F F F F Na Na F F F F Mg Mg Mg Mg F F F F Na Na F F F F Na Na F F F F Mg Mg Mg Mg F F F F Na Na F F F F Na Na F F F F Mg Mg Mg Mg F F F F Na Na F F F F Na Na F F F F Mg Mg Mg Mg F F F F Na Na F F F F Na Na F F F F Mg Mg Mg Mg F F F F Na Na F F F F Na Na F F F F Mg Mg Mg Mg F F F F Na Na F F F F Na Na F F F F Mg Mg Mg Mg F F F F Na Na F F F F Na Na F F F F Mg Mg Mg Mg F F F F Na Na F F F F Na Na F F F F Mg Mg Mg Mg F F F F Na Na F F F F Na Na F F F F Mg Mg Mg Mg F F F F La Bi La Bi La Bi La Bi La Bi La Bi La Bi La Bi La Bi La Bi La Bi La Bi La Bi La Bi La Bi La Bi La Bi La Bi La Bi La Bi", "substrate_atoms": 200, "positions_from_the_learned_potential_A": [[1.89, 5.06, 6.58], [-5.67, 8.34, 6.67], [-3.45, 11.13, 6.64], [-0.33, 11.13, 6.64], [3.42, 6.7, 6.63], [0.35, 6.7, 6.63], [-1.89, 9.38, 6.87], [-1.89, 12.82, 6.88], [5.66, 7.38, 8.0], [-4.15, 8.99, 8.18], [0.37, 1.41, 8.18], [1.89, 3.78, 8.36], [-0.03, 7.08, 8.53], [0.0, 3.31, 8.56], [-3.78, 10.89, 8.56], [3.81, 7.09, 8.53], [-1.89, 10.41, 8.86], [4.18, 5.21, 8.92], [-0.41, 12.78, 8.91], [1.89, 6.85, 8.98], [-5.66, 8.88, 10.2], [1.89, 5.01, 10.32], [4.15, 7.51, 10.43], [7.17, 7.51, 10.43], [-4.16, 10.57, 10.48], [0.38, 2.99, 10.48], [-1.89, 13.08, 10.62], [-1.89, 9.2, 10.74], [-1.89, 11.22, 11.88], [3.4, 5.31, 11.99], [0.38, 5.31, 11.99], [-5.66, 7.69, 12.12], [-0.0, 3.42, 12.36], [-0.0, 7.21, 12.36], [3.78, 7.21, 12.36], [-3.78, 10.99, 12.36], [5.66, 6.73, 12.61], [-3.4, 9.1, 12.73], [-0.38, 9.1, 12.73], [1.89, 3.19, 12.85], [1.89, 5.21, 14.0], [-5.66, 8.9, 14.1], [-3.4, 11.43, 14.24], [-0.38, 11.43, 14.24], [3.4, 6.9, 14.27], [0.38, 6.9, 14.27], [-1.89, 9.43, 14.41], [-1.89, 13.11, 14.51], [5.66, 7.56, 15.66], [-4.16, 9.22, 15.77], [0.38, 1.65, 15.77], [1.89, 4.02, 15.9], [-0.0, 7.33, 16.15], [-0.0, 3.54, 16.15], [-3.78, 11.12, 16.15], [3.78, 7.33, 16.15], [-1.89, 10.64, 16.39], [4.16, 5.44, 16.52], [-0.38, 13.01, 16.52], [1.89, 7.1, 16.63], [-5.66, 9.12, 17.78], [1.89, 5.23, 17.89], [-3.4, 7.76, 18.03], [-0.38, 7.76, 18.03], [-4.16, 10.8, 18.05], [0.38, 3.23, 18.05], [5.66, 5.76, 18.19], [-1.89, 9.45, 18.3], [-1.91, 11.49, 19.44], [3.39, 5.57, 19.67], [0.39, 5.56, 19.6], [-5.65, 7.93, 19.7], [0.03, 3.68, 19.95], [0.0, 7.44, 19.94], [3.77, 7.47, 19.94], [-3.78, 11.22, 19.94], [5.66, 7.02, 20.21], [-3.37, 9.34, 20.31], [-0.37, 9.32, 20.3], [1.9, 3.43, 20.45], [1.89, 5.44, 21.7], [-5.78, 9.18, 21.66], [-3.45, 11.64, 21.9], [-0.53, 11.57, 21.73], [3.34, 7.27, 21.92], [0.27, 7.12, 21.94], [-1.85, 9.43, 21.98], [5.6, 5.7, 21.99], [-1.91, 7.81, 23.67], [-4.07, 9.43, 23.11], [0.16, 1.84, 23.38], [1.88, 4.06, 24.04], [-0.08, 15.06, 23.55], [-0.09, 3.72, 23.9], [-3.67, 11.17, 23.81], [-3.93, 7.65, 23.78], [-1.67, 10.92, 24.26], [4.02, 5.49, 24.13], [-0.34, 13.2, 23.87], [1.96, 6.97, 24.22], [1.89, 12.63, 6.58], [1.88, 8.34, 6.67], [-3.45, 3.56, 6.64], [-0.33, 3.55, 6.64], [-4.13, 6.7, 6.63], [0.35, 14.27, 6.63], [5.66, 9.38, 6.87], [-1.89, 5.25, 6.88], [-1.89, 7.38, 8.0], [3.4, 8.99, 8.18], [0.37, 8.98, 8.18], [1.89, 11.36, 8.36], [-0.03, 14.66, 8.53], [0.0, 10.89, 8.56], [3.77, 10.89, 8.56], [-3.75, 7.09, 8.53], [-1.89, 2.84, 8.86], [-3.38, 5.21, 8.92], [-0.41, 5.2, 8.91], [-5.67, 6.85, 8.98], [1.89, 8.88, 10.2], [1.89, 12.58, 10.32], [-3.4, 7.51, 10.43], [-0.38, 7.51, 10.43], [3.39, 10.57, 10.48], [0.38, 10.56, 10.48], [-1.89, 5.51, 10.62], [5.66, 9.2, 10.74], [-1.89, 3.65, 11.88], [-4.16, 5.31, 11.99], [0.38, 12.89, 11.99], [1.89, 7.69, 12.12], [-0.0, 10.99, 12.36], [-0.0, 14.78, 12.36], [-3.78, 7.21, 12.36], [3.78, 10.99, 12.36], [-1.89, 6.73, 12.61], [4.16, 9.1, 12.73], [-0.38, 1.53, 12.73], [1.89, 10.76, 12.85], [1.89, 12.79, 14.0], [1.89, 8.9, 14.1], [-3.4, 3.85, 14.24], [-0.38, 3.85, 14.24], [-4.16, 6.9, 14.27], [0.38, 14.47, 14.27], [5.66, 9.43, 14.41], [-1.89, 5.54, 14.51], [-1.89, 7.56, 15.66], [3.4, 9.22, 15.77], [0.38, 9.22, 15.77], [1.89, 11.6, 15.9], [-0.0, 14.9, 16.15], [-0.0, 11.12, 16.15], [3.78, 11.12, 16.15], [-3.78, 7.33, 16.15], [-1.89, 3.06, 16.39], [-3.4, 5.44, 16.52], [-0.38, 5.44, 16.52], [-5.66, 7.1, 16.63], [1.89, 9.12, 17.78], [1.89, 12.81, 17.89], [4.16, 7.76, 18.03], [7.17, 7.76, 18.03], [3.4, 10.8, 18.05], [0.38, 10.8, 18.05], [-1.89, 5.76, 18.19], [5.66, 9.45, 18.3], [-1.87, 3.9, 19.55], [-4.15, 5.56, 19.58], [0.37, 13.13, 19.58], [1.88, 7.93, 19.72], [-0.02, 11.22, 19.88], [0.0, 15.04, 19.89], [-3.76, 7.46, 19.93], [3.77, 11.24, 19.93], [-1.89, 6.98, 20.23], [4.13, 9.36, 20.37], [-0.35, 1.78, 20.34], [1.87, 11.0, 20.39], [1.93, 13.06, 21.41], [1.89, 9.17, 21.65], [-3.44, 4.08, 21.84], [-0.2, 4.14, 21.94], [-4.11, 7.09, 21.91], [-7.08, 7.15, 21.77], [-1.85, 2.13, 21.98], [-1.84, 5.75, 22.12], [5.6, 7.74, 23.15], [3.49, 9.42, 24.22], [0.38, 9.44, 23.32], [1.91, 11.71, 23.19], [0.09, 7.58, 23.87], [0.09, 11.36, 23.5], [-3.86, 3.9, 23.78], [3.81, 7.43, 23.83], [-2.0, 3.47, 23.85], [-3.4, 5.8, 24.26], [-0.43, 5.69, 24.34], [-5.86, 7.51, 24.39], [-3.79, 9.54, 36.47], [-6.81, 8.02, 36.62], [2.26, 4.99, 33.35], [-3.79, 9.53, 33.28], [-3.79, 9.55, 29.93], [2.27, 5.03, 29.93], [2.19, 5.26, 26.3], [-3.8, 9.52, 26.64], [0.75, 8.02, 36.47], [-2.28, 6.5, 36.62], [-0.76, 11.05, 33.35], [0.74, 8.02, 33.28], [0.72, 8.0, 30.02], [-0.82, 11.07, 30.05], [-0.95, 11.12, 26.8], [0.55, 8.17, 26.85], [2.26, 12.57, 36.47], [-0.76, 11.05, 36.62], [-6.8, 8.02, 33.35], [2.25, 12.56, 33.28], [2.27, 12.55, 29.97], [-6.77, 8.0, 30.06], [-6.64, 7.97, 26.83], [2.18, 12.35, 26.75], [-0.77, 3.48, 36.47], [3.77, 9.53, 36.62], [-2.27, 6.5, 33.35], [-0.77, 3.47, 33.28], [-0.71, 3.5, 30.02], [-2.28, 6.48, 29.93], [-2.14, 6.3, 26.48], [-0.61, 3.37, 26.86], [5.28, 6.51, 36.47], [2.26, 4.99, 36.62], [3.77, 9.53, 33.35], [5.27, 6.5, 33.28], [5.25, 6.52, 29.99], [3.76, 9.54, 30.08], [3.76, 9.54, 26.84], [5.32, 6.72, 26.76]], "relaxed_positions_A": [[1.89, 5.06, 6.58], [-5.67, 8.34, 6.67], [-3.45, 11.13, 6.64], [-0.33, 11.13, 6.64], [3.42, 6.7, 6.63], [0.35, 6.7, 6.63], [-1.89, 9.38, 6.87], [-1.89, 12.82, 6.88], [5.66, 7.38, 8.0], [-4.15, 8.99, 8.18], [0.37, 1.41, 8.18], [1.89, 3.78, 8.36], [-0.03, 7.08, 8.53], [0.0, 3.31, 8.56], [-3.78, 10.89, 8.56], [3.81, 7.09, 8.53], [-1.89, 10.41, 8.86], [4.18, 5.21, 8.92], [-0.41, 12.78, 8.91], [1.89, 6.85, 8.98], [-5.66, 8.88, 10.2], [1.89, 5.01, 10.32], [4.15, 7.51, 10.43], [7.17, 7.51, 10.43], [-4.16, 10.57, 10.48], [0.38, 2.99, 10.48], [-1.89, 13.08, 10.62], [-1.89, 9.2, 10.74], [-1.89, 11.22, 11.88], [3.4, 5.31, 11.99], [0.38, 5.31, 11.99], [-5.66, 7.69, 12.12], [0.0, 3.42, 12.36], [0.0, 7.21, 12.36], [3.78, 7.21, 12.36], [-3.78, 10.99, 12.36], [5.66, 6.73, 12.61], [-3.4, 9.1, 12.73], [-0.38, 9.1, 12.73], [1.89, 3.19, 12.85], [1.89, 5.21, 14.0], [-5.66, 8.9, 14.1], [-3.4, 11.43, 14.24], [-0.38, 11.43, 14.24], [3.4, 6.9, 14.27], [0.38, 6.9, 14.27], [-1.89, 9.43, 14.41], [-1.89, 13.11, 14.51], [5.66, 7.56, 15.66], [-4.16, 9.22, 15.77], [0.38, 1.65, 15.77], [1.89, 4.02, 15.9], [0.0, 7.33, 16.15], [0.0, 3.54, 16.15], [-3.78, 11.12, 16.15], [3.78, 7.33, 16.15], [-1.89, 10.64, 16.39], [4.16, 5.44, 16.52], [-0.38, 13.01, 16.52], [1.89, 7.1, 16.63], [-5.66, 9.12, 17.78], [1.89, 5.23, 17.89], [-3.4, 7.76, 18.03], [-0.38, 7.76, 18.03], [-4.16, 10.8, 18.05], [0.38, 3.23, 18.05], [5.66, 5.76, 18.19], [-1.89, 9.45, 18.3], [-1.91, 11.48, 19.41], [3.41, 5.57, 19.62], [0.38, 5.56, 19.55], [-5.65, 7.93, 19.68], [0.03, 3.7, 19.97], [0.0, 7.43, 19.96], [3.76, 7.46, 19.96], [-3.77, 11.23, 19.96], [5.66, 6.99, 20.2], [-3.35, 9.34, 20.29], [-0.39, 9.32, 20.28], [1.91, 3.44, 20.45], [1.91, 5.43, 21.89], [-5.77, 9.18, 21.69], [-3.44, 11.63, 21.89], [-0.52, 11.57, 21.74], [3.34, 7.28, 21.91], [0.31, 7.12, 21.92], [-1.85, 9.47, 22.02], [5.6, 5.7, 22.06], [-1.91, 7.8, 23.58], [-4.05, 9.44, 23.11], [0.16, 1.86, 23.32], [1.89, 4.07, 24.05], [-0.09, 15.08, 23.57], [-0.09, 3.73, 23.9], [-3.66, 11.17, 23.83], [-3.93, 7.66, 23.81], [-1.68, 10.93, 24.26], [4.05, 5.5, 24.04], [-0.32, 13.21, 23.82], [1.95, 6.95, 24.18], [1.89, 12.63, 6.58], [1.88, 8.34, 6.67], [-3.45, 3.56, 6.64], [-0.33, 3.55, 6.64], [-4.13, 6.7, 6.63], [0.35, 14.27, 6.63], [5.66, 9.38, 6.87], [-1.89, 5.25, 6.88], [-1.89, 7.38, 8.0], [3.4, 8.99, 8.18], [0.37, 8.98, 8.18], [1.89, 11.36, 8.36], [-0.03, 14.66, 8.53], [0.0, 10.89, 8.56], [3.77, 10.89, 8.56], [-3.75, 7.09, 8.53], [-1.89, 2.84, 8.86], [-3.38, 5.21, 8.92], [-0.41, 5.2, 8.91], [-5.67, 6.85, 8.98], [1.89, 8.88, 10.2], [1.89, 12.58, 10.32], [-3.4, 7.51, 10.43], [-0.38, 7.51, 10.43], [3.39, 10.57, 10.48], [0.38, 10.56, 10.48], [-1.89, 5.51, 10.62], [5.66, 9.2, 10.74], [-1.89, 3.65, 11.88], [-4.16, 5.31, 11.99], [0.38, 12.89, 11.99], [1.89, 7.69, 12.12], [0.0, 10.99, 12.36], [0.0, 14.78, 12.36], [-3.78, 7.21, 12.36], [3.78, 10.99, 12.36], [-1.89, 6.73, 12.61], [4.16, 9.1, 12.73], [-0.38, 1.53, 12.73], [1.89, 10.76, 12.85], [1.89, 12.79, 14.0], [1.89, 8.9, 14.1], [-3.4, 3.85, 14.24], [-0.38, 3.85, 14.24], [-4.16, 6.9, 14.27], [0.38, 14.47, 14.27], [5.66, 9.43, 14.41], [-1.89, 5.54, 14.51], [-1.89, 7.56, 15.66], [3.4, 9.22, 15.77], [0.38, 9.22, 15.77], [1.89, 11.6, 15.9], [0.0, 14.9, 16.15], [0.0, 11.12, 16.15], [3.78, 11.12, 16.15], [-3.78, 7.33, 16.15], [-1.89, 3.06, 16.39], [-3.4, 5.44, 16.52], [-0.38, 5.44, 16.52], [-5.66, 7.1, 16.63], [1.89, 9.12, 17.78], [1.89, 12.81, 17.89], [4.16, 7.76, 18.03], [7.17, 7.76, 18.03], [3.4, 10.8, 18.05], [0.38, 10.8, 18.05], [-1.89, 5.76, 18.19], [5.66, 9.45, 18.3], [-1.88, 3.9, 19.51], [-4.16, 5.57, 19.56], [0.37, 13.13, 19.56], [1.88, 7.94, 19.71], [-0.03, 11.21, 19.9], [0.0, 15.04, 19.91], [-3.76, 7.46, 19.96], [3.77, 11.24, 19.94], [-1.89, 6.95, 20.24], [4.15, 9.36, 20.35], [-0.36, 1.79, 20.32], [1.87, 11.0, 20.38], [1.93, 13.05, 21.45], [1.91, 9.17, 21.7], [-3.44, 4.11, 21.83], [-0.2, 4.16, 21.92], [-4.14, 7.11, 21.91], [-7.08, 7.17, 21.78], [-1.85, 2.14, 22.0], [-1.85, 5.76, 22.22], [5.6, 7.75, 23.14], [3.5, 9.42, 24.2], [0.35, 9.43, 23.29], [1.92, 11.66, 23.18], [0.08, 7.57, 23.87], [0.09, 11.36, 23.53], [-3.85, 3.9, 23.81], [3.81, 7.44, 23.84], [-2.0, 3.48, 23.8], [-3.39, 5.81, 24.26], [-0.44, 5.69, 24.28], [-5.87, 7.55, 24.4], [-3.81, 9.53, 36.49], [-6.83, 8.01, 36.64], [2.24, 4.98, 33.37], [-3.81, 9.52, 33.29], [-3.81, 9.53, 29.98], [2.25, 5.0, 29.92], [2.16, 5.24, 26.37], [-3.8, 9.49, 26.63], [0.73, 8.01, 36.49], [-2.3, 6.49, 36.64], [-0.78, 11.04, 33.37], [0.72, 8.01, 33.29], [0.71, 7.98, 30.04], [-0.82, 11.06, 30.07], [-0.95, 11.08, 26.85], [0.57, 8.15, 26.83], [2.24, 12.56, 36.49], [-0.78, 11.04, 36.64], [-6.82, 8.01, 33.37], [2.23, 12.55, 33.29], [2.26, 12.53, 30.02], [-6.8, 7.99, 30.08], [-6.67, 7.95, 26.87], [2.17, 12.37, 26.72], [-0.79, 3.47, 36.49], [3.75, 9.52, 36.64], [-2.29, 6.49, 33.37], [-0.79, 3.46, 33.29], [-0.74, 3.48, 30.04], [-2.31, 6.47, 29.97], [-2.2, 6.29, 26.58], [-0.66, 3.34, 26.84], [5.26, 6.5, 36.49], [2.24, 4.98, 36.64], [3.75, 9.52, 33.37], [5.25, 6.49, 33.29], [5.23, 6.5, 30.02], [3.75, 9.52, 30.1], [3.74, 9.52, 26.87], [5.3, 6.67, 26.72]], "largest_force_eV_per_A": 0.043}, "notes_on_the_results": {"warnings": ["LaBi has few states at its Fermi level, which its faces, strain or doping can therefore move, and it's calculated without spin–orbit coupling. On this k-mesh its slab shows a gap of 0.38 eV, within which that level is unsure, and the standard errors allow half of it."]}, "run_times": ["structure search with the learned potential PET-MAD and D3 (240 atoms): 620 s on 16 vCPUs (AMD EPYC).", "r²SCAN+rVV10 potentials and edges of a bulk crystal in our DFT code (20 atoms): 5 s on 16 vCPUs (AMD EPYC).", "HSE06 band edges of a bulk crystal in our DFT code (20 atoms): 13 s on 16 vCPUs (AMD EPYC).", "r²SCAN+rVV10 relaxation of a slab in our DFT code, 5 runs (40 to 240 atoms): 78 to 965 s each on 16 vCPUs (Intel Xeon).", "r²SCAN+rVV10 single point of a slab in our DFT code, 2 runs (240 atoms): 450 to 526 s each on 60 vCPUs (Intel Xeon).", "r²SCAN+rVV10 single point of a slab in our DFT code, 3 runs (40 to 200 atoms): 45 to 634 s each on 16 vCPUs (Intel Xeon)."]}